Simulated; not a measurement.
{"material": "Pm-3m SrTiO₃(110) on F-43m ZnSe(110)", "family": "junctions of semiconductors and insulators", "design": {"substrate": "ZnSe", "film": "SrTiO3", "fit": 1}, "method": "One abrupt interface between two stoichiometric slabs in vacuum, at 0 K, with the film strained to the substrate. Indices are on the axes of each space group's standard setting. Each crystal was relaxed beforehand in r²SCAN+rVV10 in VASP. The learned potential PET-MAD ranked its faces and endings, and with D3 chose the arrangement, and but for magnetic metals and some other magnets set the film's thinning and inner displacements and each slab's far face, which DFT holds as they are. r²SCAN+rVV10 in our DFT code (PAW, 480 eV, dipole correction) relaxed up to 6 Å on each side of the interface, and the same atoms of each slab alone, for up to three pairs of endings. The values are those of the pair with the highest work of separation less the cost of its two cuts, which is the potential's less what the bare slabs gain in DFT. Band edges are those of the unstrained bulk crystals in HSE06, plus any spin–orbit shift from r²SCAN in VASP, lined up by the atoms' potentials in each slab's middle, and followed to the interface along any field there.", "check_against_measurements": {"summary": "The valence offsets were compared with published measurements on 103 pairs, whatever face was measured, and the conduction offsets on 40, many of them derived from measured gaps. They were 0.91 and 0.93 eV off (root mean square). Half of the valence offsets were within 0.38 eV, but 19 missed by over 1 eV, and the worst by 3.9 eV. Sorted afterwards, those with a face that is said to be made neutral by a partly filled plane, or with a warning of a field, did no better than predicting no change, and those with a gap of over 6 eV were about 1.2 eV off. The work and the dipole are unchecked. About a fifth of the library was added after this comparison: most of its magnets, ordered alloys and semimetals, every crystal of over 24 atoms, and those with Pr, Nd or a noble gas.", "properties": {"valence offset": {"bar": "missed, with a mean error in a change of 0.92 eV, against a bar of 0.35 and 1.76 for predicting no change", "least_change_taken_as_resolved": "0.95 eV"}, "conduction offset": {"bar": "missed, with a mean error in a change of 0.70 eV, against a bar of 0.35 and 1.42 for predicting no change", "least_change_taken_as_resolved": "0.95 eV"}}}, "known_limit": "Our DFT code often warns that a k-mesh, which is shifted off Γ, lacks the crystal's symmetry. For 107 bulk crystals with that warning, the HSE06 gaps were within 0.1 eV of VASP's. Its effect on the slabs is untested.", "warnings": ["Nothing tests how far the two crystals would react in time, or whether this interface could be grown. Other faces, endings or oxygen contents can give very different values."], "caution": "Some of these results are doubtful; see the notes after them.", "substrate": {"formula": "ZnSe", "space_group": "F-43m", "lattice_lengths_A": [5.645, 5.645, 5.645], "face": "(110)", "cells_in_the_ending": 1, "outer_planes_before_relaxing": "ZnSe, ZnSe at 2.0 Å", "on_the_relaxed_bare_face": "each element's outermost atom lies at a depth of 0.0 Å for Se and 0.6 Å for Zn", "hse06_gap_eV": 2.34, "r2scan_rvv10_gap_without_spin_orbit_coupling_eV": 1.87, "spin_orbit_coupling_included": true, "bare_ionisation_energy_eV": 6.18, "bare_electron_affinity_eV": 3.84}, "film": {"formula": "SrTiO3", "space_group": "Pm-3m", "lattice_lengths_A": [3.902, 3.902, 3.902], "face": "(110)", "cells_in_the_ending": 1, "outer_planes_before_relaxing": "O, SrTiO at 1.4 Å, O₂ at 2.8 Å (the cut goes through a plane of O₂, and leaves it partly filled, with O)", "on_the_relaxed_bare_face": "each element's outermost atom lies at a depth of 0.0 Å for O, 1.0 Å for Sr and 1.1 Å for Ti", "note": "The lattice lengths are the unstrained crystal's, and the bare levels the strained film's.", "hse06_gap_eV": 3.34, "r2scan_rvv10_gap_without_spin_orbit_coupling_eV": 2.27, "spin_orbit_coupling_included": true, "bare_ionisation_energy_eV": 7.0, "bare_electron_affinity_eV": 3.66}, "fit": "1 cell of SrTiO₃(110) on 1 of ZnSe(110), with [001] along [1-10], in 22.5 Å² and 55 atoms; the film is strained by +2.3% and +2.3% in the plane and −1.2% along its normal", "values": {"valence_offset_eV": -2.52, "conduction_offset_eV": -1.53, "work_of_separation_J_per_m2": 1.07, "shortest_distance_across_A": 2.0, "interface_dipole_eV": -1.7, "alignment": "staggered (type II), with the lower conduction edge in SrTiO₃ and the higher valence edge in ZnSe"}, "standard_errors": {}, "definitions": {"valence_offset_eV": "The film's valence edge less the substrate's.", "conduction_offset_eV": "The film's conduction edge less the substrate's.", "work_of_separation_J_per_m2": "The energy to part the interface into two relaxed slabs, with the film still strained.", "shortest_distance_across_A": "The shortest distance between an atom of the substrate and one of the film.", "interface_dipole_eV": "How far joining raises the film's levels against the substrate's, from where a common vacuum level puts them."}, "search": ["the learned potential PET-MAD, with D3's dispersion, relaxed 32 placings, and has a work of separation of 1.14 J/m² for this one", "ZnSe ends, before relaxing and in one cell of its face, in ZnSe, ZnSe at 2.0 Å", "SrTiO₃ ends, before relaxing and in one cell of its face, in O, SrTiO at 1.4 Å, O₂ at 2.8 Å (the cut goes through a plane of O₂, and leaves it partly filled, with O)"], "other_endings": [], "bonding": "shortest distance across 2.00 Å (O–Zn, the film's atom first); contacts within 1.17 times their covalent radii and 0.7 Å of both atoms' shortest: O–Zn 4.4 per nm² at 2.00 Å, Sr–Se 4.4 per nm² at 3.12 Å", "structure": {"cell_A": [[3.991, 0.0, 0.0], [0.0, 5.645, 0.0], [0.0, 0.0, 51.84]], "symbols": "Zn Se Zn Se Zn Se Zn Se Zn Se Zn Se Zn Se Zn Se Zn Se Zn Se O Sr Ti O O O Sr Ti O O O Sr Ti O O O Sr Ti O O O Sr Ti O O O Sr Ti O O O Sr Ti O O", "substrate_atoms": 20, "positions_from_the_learned_potential_A": [[1.99, 3.24, 7.41], [3.99, 4.36, 6.78], [0.0, 5.63, 8.85], [2.0, 1.41, 8.95], [2.0, 2.83, 10.95], [0.0, 4.25, 10.91], [0.0, 0.0, 12.92], [2.0, 1.41, 12.92], [2.0, 2.82, 14.91], [0.0, 4.23, 14.91], [0.0, 0.0, 16.91], [2.0, 1.41, 16.91], [2.0, 2.82, 18.91], [0.0, 4.23, 18.91], [0.0, 0.01, 20.91], [2.0, 1.41, 20.89], [2.0, 2.8, 22.92], [0.0, 4.22, 22.87], [0.0, 0.04, 24.79], [1.99, 1.48, 24.93], [3.92, 4.14, 45.06], [1.92, 2.91, 44.0], [3.92, 5.53, 44.02], [1.92, 0.31, 44.08], [3.91, 1.82, 42.81], [3.92, 4.6, 42.48], [1.93, 0.12, 41.26], [3.93, 2.92, 41.3], [1.92, 2.99, 41.29], [3.91, 4.39, 39.93], [3.91, 1.57, 39.93], [1.92, 2.98, 38.57], [3.91, 0.16, 38.57], [1.92, 0.16, 38.57], [3.91, 1.57, 37.2], [3.91, 4.39, 37.2], [1.92, 0.16, 35.84], [3.91, 2.98, 35.84], [1.92, 2.98, 35.84], [3.91, 4.39, 34.48], [3.91, 1.57, 34.48], [1.92, 2.98, 33.12], [3.91, 0.16, 33.12], [1.92, 0.16, 33.12], [3.92, 1.51, 31.61], [3.93, 4.34, 31.83], [1.89, 0.11, 30.52], [3.82, 2.98, 30.35], [1.97, 3.02, 30.39], [3.93, 4.69, 29.26], [3.94, 2.05, 28.68], [1.89, 3.25, 27.51], [3.81, 0.22, 27.89], [1.96, 0.35, 27.97], [3.94, 4.68, 26.51]], "relaxed_positions_A": [[1.99, 3.24, 7.41], [3.99, 4.36, 6.78], [0.0, 5.63, 8.85], [2.0, 1.41, 8.95], [2.0, 2.83, 10.95], [0.0, 4.25, 10.91], [0.0, 0.0, 12.92], [2.0, 1.41, 12.92], [2.0, 2.82, 14.91], [0.0, 4.23, 14.91], [0.0, 0.0, 16.91], [2.0, 1.41, 16.91], [2.0, 2.82, 18.91], [0.0, 4.23, 18.91], [0.0, 0.0, 20.9], [2.0, 1.41, 20.9], [2.0, 2.79, 22.92], [0.0, 4.21, 22.88], [0.0, 0.02, 24.79], [2.0, 1.47, 24.95], [3.91, 4.17, 45.05], [1.92, 2.94, 43.99], [3.92, 5.56, 44.01], [1.91, 0.34, 44.08], [3.91, 1.85, 42.8], [3.91, 4.63, 42.47], [1.92, 0.14, 41.25], [3.93, 2.95, 41.29], [1.91, 3.02, 41.28], [3.91, 4.42, 39.92], [3.91, 1.6, 39.92], [1.92, 3.01, 38.56], [3.91, 0.19, 38.56], [1.92, 0.19, 38.56], [3.91, 1.6, 37.19], [3.91, 4.42, 37.19], [1.92, 0.19, 35.83], [3.91, 3.01, 35.83], [1.92, 3.01, 35.83], [3.91, 4.42, 34.47], [3.91, 1.6, 34.47], [1.92, 3.01, 33.11], [3.91, 0.19, 33.11], [1.92, 0.19, 33.11], [3.92, 1.55, 31.63], [3.93, 4.38, 31.83], [1.89, 0.14, 30.51], [3.82, 3.0, 30.34], [1.96, 3.05, 30.4], [3.92, 4.71, 29.27], [3.94, 2.07, 28.7], [1.89, 3.26, 27.49], [3.81, 0.22, 27.87], [1.95, 0.35, 27.98], [3.94, 4.66, 26.52]], "largest_force_eV_per_A": 0.069}, "notes_on_the_results": {"warnings": ["SrTiO₃'s bare levels, and so the dipole, are those of its partly filled plane, and may be far from a real surface's. So may the line-up, where the crystals hardly bond."]}, "run_times": ["structure search with the learned potential PET-MAD and D3 (55 atoms): 184 s on 16 vCPUs (AMD EPYC).", "r²SCAN+rVV10 potentials and edges of a bulk crystal in our DFT code, 2 runs (2 to 5 atoms): 4 to 5 s each on 16 vCPUs (AMD EPYC, Intel Xeon).", "HSE06 band edges of a bulk crystal in our DFT code, 2 runs (2 to 5 atoms): 5 to 6 s each on 16 vCPUs (AMD EPYC, Intel Xeon).", "r²SCAN+rVV10 relaxation of a slab in our DFT code, 3 runs (20 to 55 atoms): 23 to 146 s each on 16 vCPUs (AMD EPYC, Intel Xeon).", "r²SCAN+rVV10 single point of a slab in our DFT code, 3 runs (20 to 55 atoms): 16 to 48 s each on 16 vCPUs (AMD EPYC)."]}